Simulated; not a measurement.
{"material": "P6₃/mmc Ti₂AlN(10-10) on F-43m AlSb(110)", "family": "metals on semiconductors and insulators", "design": {"substrate": "AlSb", "film": "Ti2AlN", "fit": 1}, "method": "One abrupt interface between two stoichiometric slabs in vacuum, at 0 K, with the film strained to the substrate. Indices are on the axes of each space group's standard setting. Each crystal was relaxed beforehand in r²SCAN+rVV10 in VASP. The learned potential PET-MAD ranked its faces and endings, and with D3 chose the arrangement, and but for magnetic metals and some other magnets set the film's thinning and inner displacements and each slab's far face, which DFT holds as they are. r²SCAN+rVV10 in our DFT code (PAW, 480 eV, dipole correction) relaxed up to 6 Å on each side of the interface, and the same atoms of each slab alone, for up to three pairs of endings. The values are those of the pair with the highest work of separation less the cost of its two cuts, which is the potential's less what the bare slabs gain in DFT. Band edges are those of the unstrained bulk crystals in HSE06, plus any spin–orbit shift from r²SCAN in VASP, lined up by the atoms' potentials in each slab's middle, and followed to the interface along any field there.", "check_against_measurements": {"summary": "The barriers were compared with published measurements on 249 pairs, whatever face was measured and with a pair's two barriers related by its measured gap, and were 0.45 eV off for electrons and 0.53 for holes (root mean square), with the largest misses on wide gaps. Their differences between two substrates under one metal beat predicting none, though for electrons only narrowly without the gaps of over 5 eV, but those between two metals on one substrate didn't: they were 0.44 eV off against 0.38, though 70% of those measured at 0.2 eV or more had the right sign. The works were compared with those of 62 pairs, mostly from liquid drops on ceramics or glass and then raised by 28% (the median by which the solid metals' calculated surface energies exceed their liquids' measured surface tensions), and were 0.76 J/m² too high on average, most of all on nitrides, SiC and diamond, and their differences were worse than predicting none (1.04 against 0.54 J/m²). The dipole is unchecked. Where two metals' barriers were calculated to differ by 0.65 eV or more, the measured difference was typically a third of that, so a ranking of metals is the calculation's, and may not hold in real contacts. The 25 electron barriers that were calculated at 0.6 eV or less, with 1.5 eV or more for holes, were 0.5 eV too low on average. About a fifth of the library was added after this comparison: most of its magnets, ordered alloys and semimetals, every crystal of over 24 atoms, and those with Pr, Nd or a noble gas. Eleven electron barriers with those metals, seven of them Cr's, were then 0.77 eV off, or 0.43 without Cr on BN, which was 2.2 eV too low. Three more were stopped unfinished.", "properties": {"electron barrier": {"bar": "missed, with an error in a change of substrate of 0.63 eV, against a bar of 0.40 and 1.31 for predicting no change", "least_change_taken_as_resolved": "0.65 eV"}, "hole barrier": {"bar": "missed, with an error in a change of substrate of 0.80 eV, against a bar of 0.40 and 1.71 for predicting no change", "least_change_taken_as_resolved": "0.8 eV"}}, "failed": {"a barrier's change between two metals on one substrate": "an error of 0.44 eV, against a bar of 0.40 and 0.38 for predicting no change", "work of separation": "an error in a change of 1.04 J/m², against a bar of 0.45 and 0.54 for predicting no change"}}, "known_limit": "Against measurements of liquid metals on crystals with a gap, this method's works of separation did worse than predicting no change. They are those of ideal, clean faces, and can be many times the measured ones, above all on diamond, SiC and nitrides. Our DFT code often warns that a k-mesh, which is shifted off Γ, lacks the crystal's symmetry. For 107 bulk crystals with that warning, the HSE06 gaps were within 0.1 eV of VASP's. Its effect on the slabs is untested.", "warnings": ["Nothing tests how far the two crystals would react in time, or whether this interface could be grown. Other faces, endings or oxygen contents can give very different values."], "substrate": {"formula": "AlSb", "space_group": "F-43m", "lattice_lengths_A": [6.165, 6.165, 6.165], "face": "(110)", "cells_in_the_ending": 1, "outer_planes_before_relaxing": "AlSb, AlSb at 2.2 Å", "on_the_relaxed_bare_face": "each element's outermost atom lies at a depth of 0.0 Å for Sb and 0.8 Å for Al", "hse06_gap_eV": 1.55, "r2scan_rvv10_gap_without_spin_orbit_coupling_eV": 1.45, "spin_orbit_coupling_included": true, "bare_ionisation_energy_eV": 5.07, "bare_electron_affinity_eV": 3.51}, "film": {"formula": "Ti2AlN", "space_group": "P6_3/mmc", "lattice_lengths_A": [2.975, 2.975, 13.605], "face": "(10-10)", "cells_in_the_ending": 1, "outer_planes_before_relaxing": "Al, Ti₂ at 0.9 Å, N₂ at 1.7 Å, Ti₂Al at 2.6 Å", "on_the_relaxed_bare_face": "each element's outermost atom lies at a depth of 0.0 Å for Al, 0.8 Å for Ti and 1.4 Å for N", "note": "The lattice lengths are the unstrained crystal's, and the bare levels the strained film's.", "bare_work_function_eV": 4.04}, "fit": "2 cells of Ti₂AlN(10-10) on 3 of AlSb(110), with [1-210] along [001], in 80.6 Å² and 146 atoms; the film is strained by +3.6% and −3.9% in the plane and +0.8% along its normal", "values": {"electron_barrier_eV": 1.0, "hole_barrier_eV": 0.55, "work_of_separation_J_per_m2": 1.06, "shortest_distance_across_A": 2.56, "interface_dipole_eV": -0.48}, "standard_errors": {}, "definitions": {"electron_barrier_eV": "The substrate's conduction edge less the Fermi level.", "hole_barrier_eV": "The Fermi level less the substrate's valence edge.", "work_of_separation_J_per_m2": "The energy to part the interface into two relaxed slabs, with the film still strained.", "shortest_distance_across_A": "The shortest distance between an atom of the substrate and one of the film.", "interface_dipole_eV": "How far joining raises the film's levels against the substrate's, from where a common vacuum level puts them."}, "search": ["the learned potential PET-MAD, with D3's dispersion, relaxed 32 placings, and has a work of separation of 1.22 J/m² for this one", "AlSb ends, before relaxing and in one cell of its face, in AlSb, AlSb at 2.2 Å", "Ti₂AlN ends, before relaxing and in one cell of its face, in Al, Ti₂ at 0.9 Å, N₂ at 1.7 Å, Ti₂Al at 2.6 Å"], "other_endings": [], "bonding": "shortest distance across 2.56 Å (Al–Al, the film's atom first); contacts within 1.17 times their covalent radii and 0.7 Å of both atoms' shortest: Al–Al 2.5 per nm² at 2.56–2.80 Å, Ti–Sb 5.0 per nm² at 2.80–2.85 Å, Ti–Al 5.0 per nm² at 2.81–3.24 Å, Al–Sb 2.5 per nm² at 2.98–2.99 Å", "structure": {"cell_A": [[0.0, 6.165, 0.0], [-13.078, 0.0, 0.0], [0.0, 0.0, 50.4]], "symbols": "Al Sb Al Sb Al Sb Al Sb Al Sb Al Sb Al Sb Al Sb Al Sb Al Sb Al Sb Al Sb Al Sb Al Sb Al Sb Al Sb Al Sb Al Sb Al Sb Al Sb Al Sb Al Sb Al Sb Al Sb Al Sb Al Sb Al Sb Al Sb Al Sb Al Sb Al Sb Al Sb Al Sb Al Ti Ti N N Ti Ti Al Ti Ti Al N N Ti Ti Al Ti Ti Al N N Ti Ti Al Ti Ti Al N N Ti Ti Al Ti Ti Al N N Ti Ti Al Al Ti Ti N N Ti Ti Al Ti Ti Al N N Ti Ti Al Ti Ti Al N N Ti Ti Al Ti Ti Al N N Ti Ti Al Ti Ti Al N N Ti Ti Al", "substrate_atoms": 66, "positions_from_the_learned_potential_A": [[-8.73, 0.49, 7.66], [-6.54, 1.73, 6.85], [-6.54, 3.06, 9.18], [-8.72, 4.61, 9.31], [-8.72, 0.02, 11.47], [-6.54, 1.57, 11.43], [-6.54, 3.08, 13.63], [-8.72, 4.62, 13.63], [-8.72, 0.0, 15.81], [-6.54, 1.54, 15.81], [-6.54, 3.08, 17.99], [-8.72, 4.62, 17.99], [-8.72, 0.0, 20.17], [-6.54, 1.54, 20.17], [-6.54, 3.08, 22.35], [-8.72, 4.62, 22.35], [-8.72, 0.09, 24.44], [-6.47, 1.5, 24.47], [-6.46, 3.18, 26.5], [-8.73, 4.55, 26.46], [-8.72, 6.0, 28.61], [-6.63, 1.6, 28.62], [-4.37, 0.49, 7.66], [-2.18, 1.73, 6.85], [-2.18, 3.06, 9.18], [-4.36, 4.61, 9.31], [-4.36, 0.02, 11.47], [-2.18, 1.57, 11.43], [-2.18, 3.08, 13.63], [-4.36, 4.62, 13.63], [-4.36, 0.0, 15.81], [-2.18, 1.54, 15.81], [-2.18, 3.08, 17.99], [-4.36, 4.62, 17.99], [-4.36, 0.0, 20.17], [-2.18, 1.54, 20.17], [-2.18, 3.08, 22.35], [-4.36, 4.62, 22.35], [-4.28, 6.12, 24.56], [-2.18, 1.59, 24.61], [-2.19, 2.95, 26.96], [-4.27, 4.66, 26.82], [-4.3, 0.09, 29.04], [-2.19, 1.76, 29.41], [-0.01, 0.49, 7.66], [-10.9, 1.73, 6.85], [-10.9, 3.06, 9.18], [-13.08, 4.61, 9.31], [-0.0, 0.02, 11.47], [-10.9, 1.57, 11.43], [-10.9, 3.08, 13.63], [-13.08, 4.62, 13.63], [0.0, 0.0, 15.81], [-10.9, 1.54, 15.81], [-10.9, 3.08, 17.99], [0.0, 4.62, 17.99], [-13.08, 0.0, 20.17], [-10.9, 1.54, 20.17], [-10.9, 3.08, 22.35], [-13.08, 4.62, 22.35], [-0.09, 6.12, 24.56], [-10.97, 1.5, 24.47], [-11.0, 3.18, 26.5], [-0.11, 4.66, 26.82], [-0.08, 0.08, 29.04], [-10.83, 1.59, 28.61], [-2.21, 1.45, 43.55], [-4.43, 6.07, 42.84], [-13.06, 6.07, 42.84], [-11.91, 1.45, 42.2], [-5.57, 1.45, 42.2], [-6.63, 6.08, 41.27], [-10.85, 6.07, 41.27], [-2.2, 6.07, 41.19], [-4.38, 4.53, 40.41], [-0.03, 4.53, 40.41], [-8.74, 4.54, 40.35], [-11.99, 6.07, 39.55], [-5.5, 6.08, 39.55], [-6.59, 1.45, 38.67], [-10.89, 1.45, 38.67], [-2.2, 1.45, 38.69], [-4.35, 6.09, 37.83], [-0.05, 6.06, 37.83], [-8.74, 6.08, 37.84], [-12.01, 1.46, 36.96], [-5.47, 1.45, 36.96], [-6.58, 6.07, 36.08], [-10.9, 6.08, 36.08], [-2.2, 6.08, 36.09], [-4.35, 4.54, 35.25], [-0.06, 4.54, 35.25], [-8.74, 4.55, 35.31], [-12.06, 6.07, 34.35], [-5.43, 6.07, 34.35], [-6.56, 1.45, 33.51], [-10.92, 1.45, 33.51], [-2.2, 1.42, 33.6], [-4.31, 6.07, 32.57], [-0.09, 6.07, 32.57], [-8.74, 6.08, 32.9], [-12.12, 4.51, 31.75], [-5.36, 4.51, 31.75], [-6.44, 6.09, 30.91], [-11.04, 6.09, 30.92], [-8.74, 4.47, 30.7], [-2.21, 4.53, 43.55], [-4.43, 2.99, 42.84], [-13.06, 2.99, 42.84], [-11.91, 4.53, 42.2], [-5.57, 4.54, 42.2], [-6.63, 2.99, 41.27], [-10.85, 2.99, 41.27], [-2.2, 2.99, 41.19], [-4.38, 1.45, 40.41], [-0.03, 1.45, 40.41], [-8.74, 1.46, 40.35], [-11.99, 2.99, 39.55], [-5.5, 2.99, 39.55], [-6.59, 4.53, 38.67], [-10.89, 4.53, 38.67], [-2.2, 4.53, 38.69], [-4.35, 3.0, 37.83], [-0.05, 2.97, 37.83], [-8.74, 3.0, 37.84], [-12.01, 4.54, 36.96], [-5.47, 4.53, 36.96], [-6.59, 2.99, 36.08], [-10.9, 3.0, 36.08], [-2.2, 2.99, 36.08], [-4.35, 1.45, 35.25], [-0.05, 1.44, 35.25], [-8.74, 1.44, 35.31], [-12.06, 3.0, 34.36], [-5.43, 3.0, 34.36], [-6.56, 4.54, 33.49], [-10.93, 4.54, 33.49], [-2.2, 4.56, 33.57], [-4.28, 2.99, 32.63], [-0.12, 2.99, 32.63], [-8.74, 3.0, 32.98], [-12.1, 1.47, 31.8], [-5.38, 1.47, 31.8], [-6.45, 2.99, 31.04], [-11.04, 2.99, 31.03], [-8.74, 1.56, 30.78]], "relaxed_positions_A": [[-8.73, 0.49, 7.66], [-6.54, 1.73, 6.85], [-6.54, 3.06, 9.18], [-8.72, 4.61, 9.31], [-8.72, 0.02, 11.47], [-6.54, 1.57, 11.43], [-6.54, 3.08, 13.63], [-8.72, 4.62, 13.63], [-8.72, 0.0, 15.81], [-6.54, 1.54, 15.81], [-6.54, 3.08, 17.99], [-8.72, 4.62, 17.99], [-8.72, 0.0, 20.17], [-6.54, 1.54, 20.17], [-6.54, 3.08, 22.35], [-8.72, 4.62, 22.35], [-8.72, 0.09, 24.44], [-6.47, 1.51, 24.48], [-6.46, 3.19, 26.52], [-8.73, 4.55, 26.46], [-8.73, 5.97, 28.63], [-6.67, 1.59, 28.64], [-4.37, 0.49, 7.66], [-2.18, 1.73, 6.85], [-2.18, 3.06, 9.18], [-4.36, 4.61, 9.31], [-4.36, 0.02, 11.47], [-2.18, 1.57, 11.43], [-2.18, 3.08, 13.63], [-4.36, 4.62, 13.63], [-4.36, 0.0, 15.81], [-2.18, 1.54, 15.81], [-2.18, 3.08, 17.99], [-4.36, 4.62, 17.99], [-4.36, 0.0, 20.17], [-2.18, 1.54, 20.17], [-2.18, 3.08, 22.35], [-4.36, 4.62, 22.35], [-4.29, 6.12, 24.57], [-2.18, 1.59, 24.6], [-2.19, 2.98, 26.93], [-4.28, 4.69, 26.85], [-4.32, 0.09, 29.11], [-2.19, 1.77, 29.35], [-0.01, 0.49, 7.66], [-10.9, 1.73, 6.85], [-10.9, 3.06, 9.18], [-13.08, 4.61, 9.31], [-0.0, 0.02, 11.47], [-10.9, 1.57, 11.43], [-10.9, 3.08, 13.63], [-13.08, 4.62, 13.63], [0.0, 0.0, 15.81], [-10.9, 1.54, 15.81], [-10.9, 3.08, 17.99], [0.0, 4.62, 17.99], [-13.08, 0.0, 20.17], [-10.9, 1.54, 20.17], [-10.9, 3.08, 22.35], [-13.08, 4.62, 22.35], [-0.08, 6.12, 24.57], [-10.98, 1.51, 24.48], [-10.99, 3.19, 26.51], [-0.09, 4.68, 26.85], [-0.06, 0.08, 29.11], [-10.79, 1.59, 28.64], [-2.2, 1.44, 43.56], [-4.42, 6.06, 42.84], [-13.05, 6.06, 42.84], [-11.91, 1.44, 42.21], [-5.57, 1.44, 42.21], [-6.63, 6.06, 41.27], [-10.85, 6.06, 41.27], [-2.2, 6.06, 41.2], [-4.37, 4.52, 40.42], [-0.03, 4.52, 40.42], [-8.74, 4.53, 40.35], [-11.98, 6.06, 39.55], [-5.5, 6.06, 39.55], [-6.59, 1.44, 38.67], [-10.89, 1.44, 38.67], [-2.2, 1.44, 38.7], [-4.35, 6.07, 37.83], [-0.05, 6.04, 37.83], [-8.74, 6.07, 37.84], [-12.01, 1.44, 36.97], [-5.47, 1.44, 36.97], [-6.59, 6.06, 36.08], [-10.89, 6.07, 36.08], [-2.2, 6.06, 36.1], [-4.34, 4.53, 35.27], [-0.06, 4.53, 35.27], [-8.74, 4.55, 35.32], [-12.05, 6.06, 34.36], [-5.42, 6.06, 34.36], [-6.59, 1.43, 33.52], [-10.89, 1.44, 33.52], [-2.2, 1.4, 33.59], [-4.32, 6.06, 32.61], [-0.08, 6.06, 32.61], [-8.74, 6.03, 32.88], [-12.13, 4.5, 31.79], [-5.35, 4.5, 31.79], [-6.46, 6.07, 30.93], [-11.01, 6.07, 30.93], [-8.74, 4.38, 30.65], [-2.2, 4.52, 43.56], [-4.42, 2.98, 42.84], [-13.05, 2.98, 42.84], [-11.91, 4.52, 42.21], [-5.57, 4.52, 42.21], [-6.63, 2.98, 41.27], [-10.85, 2.98, 41.27], [-2.2, 2.98, 41.2], [-4.37, 1.44, 40.42], [-0.03, 1.43, 40.42], [-8.74, 1.44, 40.35], [-11.98, 2.98, 39.55], [-5.5, 2.98, 39.55], [-6.59, 4.52, 38.67], [-10.89, 4.52, 38.67], [-2.2, 4.52, 38.7], [-4.35, 2.99, 37.83], [-0.05, 2.96, 37.83], [-8.74, 2.98, 37.84], [-12.01, 4.53, 36.97], [-5.47, 4.52, 36.97], [-6.6, 2.98, 36.08], [-10.88, 2.98, 36.08], [-2.2, 2.98, 36.08], [-4.34, 1.43, 35.26], [-0.05, 1.43, 35.26], [-8.74, 1.42, 35.32], [-12.04, 2.98, 34.37], [-5.43, 2.98, 34.37], [-6.57, 4.52, 33.52], [-10.91, 4.52, 33.52], [-2.2, 4.56, 33.58], [-4.28, 2.98, 32.68], [-0.12, 2.98, 32.68], [-8.74, 3.01, 33.0], [-12.14, 1.46, 31.81], [-5.34, 1.46, 31.81], [-6.44, 2.99, 31.06], [-11.04, 2.99, 31.06], [-8.74, 1.57, 30.81]], "largest_force_eV_per_A": 0.027}, "run_times": ["structure search with the learned potential PET-MAD and D3 (146 atoms): 160 s on 16 vCPUs (Intel Xeon).", "r²SCAN+rVV10 potentials and edges of a bulk crystal in our DFT code (2 atoms): 8 s on 16 vCPUs (AMD EPYC).", "HSE06 band edges of a bulk crystal in our DFT code (2 atoms): 15 s on 16 vCPUs (AMD EPYC).", "r²SCAN+rVV10 relaxation of a slab in our DFT code, 3 runs (66 to 146 atoms): 33 to 442 s each on 16 vCPUs (AMD EPYC).", "r²SCAN+rVV10 single point of a slab in our DFT code (146 atoms): 230 s on 60 vCPUs (AMD EPYC).", "r²SCAN+rVV10 single point of a slab in our DFT code, 2 runs (66 to 80 atoms): 78 to 241 s each on 16 vCPUs (AMD EPYC, Intel Xeon)."]}